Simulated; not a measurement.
{"material": "P-1 Te₃SeO₈(001) on R-3m YOF(0001)", "family": "junctions of semiconductors and insulators", "design": {"substrate": "YOF", "film": "Te3SeO8", "fit": 1}, "method": "One abrupt interface between two stoichiometric slabs in vacuum, at 0 K, with the film strained to the substrate. Indices are on the axes of each space group's standard setting. Each crystal was relaxed beforehand in r²SCAN+rVV10 in VASP. The learned potential PET-MAD ranked its faces and endings, and with D3 chose the arrangement, and but for magnetic metals and some other magnets set the film's thinning and inner displacements and each slab's far face, which DFT holds as they are. r²SCAN+rVV10 in our DFT code (PAW, 480 eV, dipole correction) relaxed up to 6 Å on each side of the interface, and the same atoms of each slab alone, for up to three pairs of endings. The values are those of the pair with the highest work of separation less the cost of its two cuts, which is the potential's less what the bare slabs gain in DFT. Band edges are those of the unstrained bulk crystals in HSE06, plus any spin–orbit shift from r²SCAN in VASP, lined up by the atoms' potentials in each slab's middle, and followed to the interface along any field there.", "check_against_measurements": {"summary": "The valence offsets were compared with published measurements on 103 pairs, whatever face was measured, and the conduction offsets on 40, many of them derived from measured gaps. They were 0.91 and 0.93 eV off (root mean square). Half of the valence offsets were within 0.38 eV, but 19 missed by over 1 eV, and the worst by 3.9 eV. Sorted afterwards, those with a face that is said to be made neutral by a partly filled plane, or with a warning of a field, did no better than predicting no change, and those with a gap of over 6 eV were about 1.2 eV off. The work and the dipole are unchecked. About a fifth of the library was added after this comparison: most of its magnets, ordered alloys and semimetals, every crystal of over 24 atoms, and those with Pr, Nd or a noble gas.", "properties": {"valence offset": {"bar": "missed, with a mean error in a change of 0.92 eV, against a bar of 0.35 and 1.76 for predicting no change", "least_change_taken_as_resolved": "0.95 eV"}, "conduction offset": {"bar": "missed, with a mean error in a change of 0.70 eV, against a bar of 0.35 and 1.42 for predicting no change", "least_change_taken_as_resolved": "0.95 eV"}}}, "known_limit": "Our DFT code often warns that a k-mesh, which is shifted off Γ, lacks the crystal's symmetry. For 107 bulk crystals with that warning, the HSE06 gaps were within 0.1 eV of VASP's. Its effect on the slabs is untested.", "warnings": ["Nothing tests how far the two crystals would react in time, or whether this interface could be grown. Other faces, endings or oxygen contents can give very different values."], "caution": "Some of these results are doubtful; see the notes after them.", "substrate": {"formula": "YOF", "space_group": "R-3m", "lattice_lengths_A": [3.786, 3.786, 18.832], "face": "(0001)", "cells_in_the_ending": 1, "outer_planes_before_relaxing": "F, Y at 1.0 Å, O at 1.6 Å", "on_the_relaxed_bare_face": "each element's outermost atom lies at a depth of 0.0 Å for F, 1.1 Å for Y and 1.6 Å for O", "hse06_gap_eV": 6.66, "r2scan_rvv10_gap_without_spin_orbit_coupling_eV": 5.47, "spin_orbit_coupling_included": true, "bare_ionisation_energy_eV": 7.53, "bare_electron_affinity_eV": 0.87}, "film": {"formula": "Te3SeO8", "space_group": "P-1", "lattice_lengths_A": [4.82, 6.884, 11.48], "face": "(001)", "cells_in_the_ending": 1, "outer_planes_before_relaxing": "SeO, O at 0.8 Å, TeO₂ at 1.5 Å, TeO₂ at 2.8 Å", "on_the_relaxed_bare_face": "each element's outermost atom lies at a depth of 0.0 Å for O, 0.3 Å for Se and 1.4 Å for Te", "note": "The lattice lengths are the unstrained crystal's, and the bare levels the strained film's.", "hse06_gap_eV": 3.92, "r2scan_rvv10_gap_without_spin_orbit_coupling_eV": 3.23, "spin_orbit_coupling_included": true, "bare_ionisation_energy_eV": 6.88, "bare_electron_affinity_eV": 2.97}, "fit": "2 cells of Te₃SeO₈(001) on 5 of YOF(0001), with [010] along [10-10], in 62.1 Å² and 186 atoms; the film is strained by +4.7% and −4.8% in the plane and −0.5% along its normal", "values": {"valence_offset_eV": 0.41, "conduction_offset_eV": -2.33, "work_of_separation_J_per_m2": 0.31, "shortest_distance_across_A": 2.73, "interface_dipole_eV": -0.24, "alignment": "straddling (type I), with the lower conduction edge in Te₃SeO₈ and the higher valence edge in Te₃SeO₈"}, "standard_errors": {}, "definitions": {"valence_offset_eV": "The film's valence edge less the substrate's.", "conduction_offset_eV": "The film's conduction edge less the substrate's.", "work_of_separation_J_per_m2": "The energy to part the interface into two relaxed slabs, with the film still strained.", "shortest_distance_across_A": "The shortest distance between an atom of the substrate and one of the film.", "interface_dipole_eV": "How far joining raises the film's levels against the substrate's, from where a common vacuum level puts them."}, "search": ["the learned potential PET-MAD, with D3's dispersion, relaxed 32 placings, and has a work of separation of 0.34 J/m² for this one", "YOF ends, before relaxing and in one cell of its face, in F, Y at 1.0 Å, O at 1.6 Å", "Te₃SeO₈ ends, before relaxing and in one cell of its face, in SeO, O at 0.8 Å, TeO₂ at 1.5 Å, TeO₂ at 2.8 Å"], "other_endings": [], "bonding": "shortest distance across 2.73 Å (Se–F, the film's atom first); contacts within 1.17 times their covalent radii and 0.7 Å of both atoms' shortest: O–Y 1.6 per nm² at 2.77 Å", "structure": {"cell_A": [[0.0, 6.558, 0.0], [-9.465, -3.279, 0.0], [0.0, 0.0, 53.76]], "symbols": "F Y O O Y F F Y O O Y F F Y O O Y F F Y O O Y F F Y O O Y F F Y O O Y F F Y O O Y F F Y O O Y F F Y O O Y F F Y O O Y F F Y O O Y F F Y O O Y F F Y O O Y F F Y O O Y F F Y O O Y F O Se O Te O O Te O O Te O O O O Te O O Te O O Te O Se O O Se O Te O O Te O O Te O O O O Te O O Te O O Te O Se O O Se O Te O O Te O O Te O O O O Te O O Te O O Te O Se O O Se O Te O O Te O O Te O O O O Te O O Te O O Te O Se O", "substrate_atoms": 90, "positions_from_the_learned_potential_A": [[-5.68, 1.1, 6.76], [-7.57, 2.19, 7.82], [-7.57, 0.0, 8.39], [-7.57, 2.19, 10.08], [-0.0, 0.0, 10.64], [-5.68, 1.09, 11.7], [-5.68, 3.28, 13.06], [-5.68, 1.09, 14.1], [-7.57, 2.19, 14.66], [-5.68, 1.09, 16.38], [-7.57, 2.19, 16.93], [-7.57, 0.0, 17.98], [-7.57, 2.18, 19.37], [-0.01, 0.01, 20.4], [-5.67, 1.09, 20.98], [-5.65, 3.28, 22.66], [-5.7, 1.08, 23.22], [-7.51, 2.16, 24.23], [-1.89, 1.1, 6.76], [-3.79, 2.19, 7.82], [-3.78, 0.0, 8.39], [-3.79, 2.19, 10.08], [-5.68, 3.28, 10.64], [-1.89, 1.09, 11.7], [-1.89, 3.28, 13.06], [-1.89, 1.09, 14.1], [-3.79, 2.19, 14.66], [-1.89, 1.09, 16.38], [-3.79, 2.19, 16.93], [-3.79, 0.0, 17.98], [-3.78, 2.19, 19.37], [-5.66, 3.28, 20.41], [-1.9, 1.09, 20.99], [-1.91, 3.28, 22.69], [-1.89, 1.09, 23.23], [-3.82, 2.14, 24.36], [-3.78, 4.38, 6.76], [-5.68, -1.09, 7.82], [-5.68, 3.28, 8.39], [-5.68, -1.09, 10.08], [-7.57, 0.0, 10.64], [-3.79, 4.37, 11.7], [-3.79, -0.0, 13.06], [-3.79, 4.37, 14.1], [-5.68, -1.09, 14.66], [-3.79, 4.37, 16.38], [-5.68, -1.09, 16.93], [-5.68, 3.28, 17.98], [-5.67, -1.09, 19.37], [-7.58, 0.0, 20.39], [-3.78, 4.38, 20.99], [-3.78, -0.02, 22.71], [-3.8, 4.36, 23.32], [-5.78, -1.06, 24.25], [-7.57, -2.18, 6.76], [-9.46, -1.09, 7.82], [-9.46, 3.28, 8.39], [-9.46, -1.09, 10.08], [-1.89, 3.28, 10.64], [-7.57, -2.19, 11.7], [-7.57, -0.0, 13.06], [-7.57, -2.19, 14.1], [-9.47, -1.09, 14.66], [-7.57, -2.19, 16.38], [-9.47, -1.09, 16.93], [-9.47, -3.28, 17.98], [-0.01, 2.19, 19.37], [-1.91, 3.28, 20.42], [-7.56, -2.19, 20.95], [-7.6, -0.0, 22.62], [-7.56, -2.19, 23.17], [-0.01, 2.22, 24.27], [-9.46, 1.1, 6.76], [-1.89, 5.46, 7.82], [-1.89, 3.28, 8.39], [-1.89, 5.47, 10.08], [-3.79, 0.0, 10.64], [-9.47, 1.09, 11.7], [-0.0, 6.56, 13.06], [-9.47, 1.09, 14.1], [-1.89, 5.46, 14.66], [-0.0, 4.37, 16.38], [-1.89, 5.46, 16.93], [-1.89, 3.28, 17.98], [-1.9, 5.47, 19.37], [-3.79, -0.02, 20.43], [-0.02, 4.38, 20.97], [-9.46, -3.26, 22.65], [-9.46, 1.11, 23.2], [-1.82, 5.47, 24.3], [-9.1, -1.92, 47.0], [-0.19, 6.34, 46.66], [-8.21, 2.3, 46.1], [-8.41, -0.37, 45.63], [-0.76, 3.49, 45.56], [-1.14, -0.0, 45.28], [-2.2, 4.12, 44.27], [-8.52, -1.67, 44.22], [-7.59, 0.69, 44.08], [-0.46, 0.93, 42.97], [-8.73, 2.7, 42.85], [-0.96, 3.51, 42.79], [-9.02, -1.46, 41.51], [-1.34, 5.9, 41.46], [-0.1, 4.45, 41.31], [-2.32, 1.34, 40.27], [-1.57, 3.75, 40.13], [-7.83, -2.01, 40.01], [-8.97, 2.04, 39.05], [-9.22, -1.21, 38.79], [-1.65, 2.46, 38.74], [-1.74, -0.11, 38.15], [-0.37, 5.56, 37.6], [-1.02, 4.01, 37.3], [-2.78, 1.97, 35.87], [-8.17, -1.21, 35.57], [-2.06, -0.46, 35.01], [-2.15, 3.53, 34.44], [-8.78, 2.29, 34.39], [-9.04, -0.97, 34.12], [-0.7, -0.2, 33.16], [-2.24, 2.23, 33.05], [-1.48, 4.65, 32.9], [-8.44, -0.09, 31.86], [-2.47, 0.09, 31.72], [-8.97, 2.53, 31.67], [-2.84, 2.48, 30.39], [-9.25, -1.63, 30.31], [-8.06, 3.41, 30.2], [-0.97, 3.66, 29.14], [-0.03, 6.0, 29.0], [-1.57, 1.85, 28.94], [-2.65, -0.55, 27.93], [-7.78, 0.9, 27.62], [-0.16, 4.7, 27.58], [-0.28, 2.14, 27.18], [-8.37, -1.99, 26.58], [-9.09, 3.07, 26.26], [-4.37, -0.28, 47.0], [-4.92, 4.7, 46.66], [-3.48, 3.94, 46.1], [-3.67, 1.27, 45.63], [-5.49, 1.85, 45.56], [-5.88, -1.64, 45.28], [-6.94, 2.48, 44.27], [-3.79, -0.03, 44.22], [-2.85, 2.33, 44.08], [-5.19, -0.71, 42.97], [-4.0, 4.34, 42.85], [-5.7, 1.87, 42.79], [-4.28, 0.18, 41.51], [-6.07, 4.26, 41.46], [-4.83, 2.81, 41.31], [-7.05, -0.3, 40.27], [-6.3, 2.11, 40.13], [-3.1, -0.37, 40.01], [-4.23, 3.67, 39.05], [-4.49, 0.43, 38.79], [-6.38, 0.82, 38.74], [-6.48, -1.75, 38.15], [-5.1, 3.92, 37.6], [-5.75, 2.37, 37.3], [-7.52, 0.33, 35.87], [-3.44, 0.42, 35.57], [-6.8, -2.1, 35.01], [-6.88, 1.89, 34.44], [-4.04, 3.93, 34.39], [-4.31, 0.67, 34.12], [-5.43, -1.84, 33.16], [-6.97, 0.59, 33.05], [-6.21, 3.01, 32.9], [-3.71, 1.55, 31.86], [-7.2, -1.55, 31.72], [-4.24, 4.17, 31.67], [-7.54, 0.84, 30.38], [-4.55, 0.0, 30.29], [-3.35, 5.06, 30.19], [-5.65, 2.01, 29.02], [-4.71, 4.38, 28.89], [-6.33, 0.23, 28.87], [-7.41, -2.26, 27.95], [-3.02, 2.45, 27.62], [-4.8, 3.07, 27.49], [-5.06, 0.34, 27.01], [-3.55, -0.33, 26.5], [-3.95, 4.61, 26.1]], "relaxed_positions_A": [[-5.68, 1.1, 6.76], [-7.57, 2.19, 7.82], [-7.57, 0.0, 8.39], [-7.57, 2.19, 10.08], [-0.0, 0.0, 10.64], [-5.68, 1.09, 11.7], [-5.68, 3.28, 13.06], [-5.68, 1.09, 14.1], [-7.57, 2.19, 14.66], [-5.68, 1.09, 16.38], [-7.57, 2.19, 16.93], [-7.57, 0.0, 17.98], [-7.57, 2.18, 19.34], [-0.01, 0.01, 20.38], [-5.67, 1.09, 20.96], [-5.66, 3.29, 22.64], [-5.7, 1.09, 23.2], [-7.52, 2.17, 24.21], [-1.89, 1.1, 6.76], [-3.79, 2.19, 7.82], [-3.78, 0.0, 8.39], [-3.79, 2.19, 10.08], [-5.68, 3.28, 10.64], [-1.89, 1.09, 11.7], [-1.89, 3.28, 13.06], [-1.89, 1.09, 14.1], [-3.79, 2.19, 14.66], [-1.89, 1.09, 16.38], [-3.79, 2.19, 16.93], [-3.79, 0.0, 17.98], [-3.79, 2.19, 19.35], [-5.66, 3.28, 20.39], [-1.91, 1.1, 20.97], [-1.92, 3.28, 22.67], [-1.89, 1.1, 23.21], [-3.83, 2.15, 24.34], [-3.78, 4.38, 6.76], [-5.68, -1.09, 7.82], [-5.68, 3.28, 8.39], [-5.68, -1.09, 10.08], [-7.57, 0.0, 10.64], [-3.79, 4.37, 11.7], [-3.79, 0.0, 13.06], [-3.79, 4.37, 14.1], [-5.68, -1.09, 14.66], [-3.79, 4.37, 16.38], [-5.68, -1.09, 16.93], [-5.68, 3.28, 17.98], [-5.67, -1.09, 19.34], [-7.58, 0.01, 20.37], [-3.79, 4.38, 20.97], [-3.78, -0.02, 22.69], [-3.8, 4.36, 23.3], [-5.79, -1.05, 24.22], [-7.57, -2.18, 6.76], [-9.46, -1.09, 7.82], [-9.46, 3.28, 8.39], [-9.46, -1.09, 10.08], [-1.89, 3.28, 10.64], [-7.57, -2.19, 11.7], [-7.57, 0.0, 13.06], [-7.57, -2.19, 14.1], [-9.47, -1.09, 14.66], [-7.57, -2.19, 16.38], [-9.47, -1.09, 16.93], [-9.47, -3.28, 17.98], [-0.01, 2.19, 19.35], [-1.92, 3.29, 20.41], [-7.56, -2.19, 20.92], [-7.6, 0.01, 22.6], [-7.56, -2.18, 23.15], [-0.01, 2.22, 24.25], [-9.46, 1.1, 6.76], [-1.89, 5.46, 7.82], [-1.89, 3.28, 8.39], [-1.89, 5.47, 10.08], [-3.79, 0.0, 10.64], [-9.47, 1.09, 11.7], [0.0, 6.56, 13.06], [-9.47, 1.09, 14.1], [-1.89, 5.46, 14.66], [0.0, 4.37, 16.38], [-1.89, 5.46, 16.93], [-1.89, 3.28, 17.98], [-1.9, 5.47, 19.34], [-3.79, -0.01, 20.41], [-0.02, 4.38, 20.94], [-9.46, -3.26, 22.62], [-9.47, 1.12, 23.18], [-1.82, 5.47, 24.28], [-9.08, -1.95, 46.95], [-0.17, 6.31, 46.62], [-8.19, 2.27, 46.05], [-8.38, -0.4, 45.58], [-0.74, 3.46, 45.51], [-1.12, -0.03, 45.23], [-2.18, 4.09, 44.23], [-8.5, -1.71, 44.17], [-7.57, 0.66, 44.03], [-0.44, 0.9, 42.93], [-8.71, 2.66, 42.81], [-0.94, 3.48, 42.74], [-9.0, -1.49, 41.46], [-1.32, 5.86, 41.41], [-0.07, 4.41, 41.27], [-2.3, 1.31, 40.22], [-1.55, 3.72, 40.08], [-7.81, -2.05, 39.96], [-8.95, 2.0, 39.01], [-9.2, -1.24, 38.74], [-1.63, 2.42, 38.69], [-1.72, -0.15, 38.11], [-0.35, 5.53, 37.55], [-1.0, 3.98, 37.25], [-2.76, 1.94, 35.83], [-8.15, -1.25, 35.52], [-2.04, -0.49, 34.96], [-2.13, 3.5, 34.39], [-8.76, 2.26, 34.34], [-9.02, -1.0, 34.07], [-0.68, -0.23, 33.12], [-2.22, 2.2, 33.0], [-1.46, 4.61, 32.85], [-8.42, -0.13, 31.81], [-2.45, 0.05, 31.67], [-8.95, 2.5, 31.63], [-2.82, 2.43, 30.34], [-9.26, -1.66, 30.31], [-8.06, 3.39, 30.17], [-0.93, 3.64, 29.12], [-0.02, 5.99, 28.98], [-1.55, 1.85, 28.9], [-2.64, -0.56, 27.89], [-7.76, 0.94, 27.6], [-0.15, 4.7, 27.57], [-0.23, 2.16, 27.14], [-8.35, -2.02, 26.54], [-9.14, 3.06, 26.26], [-4.35, -0.31, 46.95], [-4.9, 4.67, 46.62], [-3.46, 3.91, 46.05], [-3.65, 1.24, 45.58], [-5.47, 1.82, 45.51], [-5.85, -1.67, 45.23], [-6.92, 2.45, 44.23], [-3.76, -0.07, 44.17], [-2.83, 2.3, 44.03], [-5.17, -0.74, 42.93], [-3.98, 4.3, 42.81], [-5.68, 1.84, 42.74], [-4.26, 0.15, 41.46], [-6.05, 4.22, 41.41], [-4.81, 2.77, 41.27], [-7.03, -0.33, 40.22], [-6.28, 2.08, 40.08], [-3.08, -0.41, 39.96], [-4.21, 3.64, 39.01], [-4.46, 0.4, 38.74], [-6.36, 0.78, 38.69], [-6.46, -1.79, 38.11], [-5.08, 3.89, 37.55], [-5.73, 2.34, 37.25], [-7.5, 0.3, 35.83], [-3.41, 0.39, 35.52], [-6.78, -2.13, 34.96], [-6.86, 1.86, 34.39], [-4.02, 3.9, 34.34], [-4.29, 0.64, 34.07], [-5.41, -1.87, 33.12], [-6.95, 0.56, 33.0], [-6.19, 2.98, 32.85], [-3.69, 1.51, 31.81], [-7.18, -1.59, 31.67], [-4.22, 4.14, 31.63], [-7.52, 0.8, 30.34], [-4.56, -0.03, 30.3], [-3.35, 5.05, 30.16], [-5.61, 1.99, 29.0], [-4.71, 4.36, 28.87], [-6.32, 0.23, 28.82], [-7.39, -2.28, 27.91], [-2.99, 2.47, 27.6], [-4.78, 3.05, 27.48], [-5.02, 0.38, 26.98], [-3.52, -0.33, 26.46], [-3.95, 4.62, 26.06]], "largest_force_eV_per_A": 0.018}, "notes_on_the_results": {"warnings": ["In the joined cell, through much of the slab of Te₃SeO₈, some distances between neighbours have changed by about 0.3 Å beyond any strain, so it may no longer have the structure that is named."]}, "run_times": ["structure search with the learned potential PET-MAD and D3 (186 atoms): 551 s on 16 vCPUs (AMD EPYC).", "r²SCAN+rVV10 potentials and edges of a bulk crystal in our DFT code, 2 runs (6 to 24 atoms): 10 to 11 s each on 16 vCPUs (AMD EPYC).", "HSE06 band edges of a bulk crystal in our DFT code, 2 runs (6 to 24 atoms): 9 to 25 s each on 16 vCPUs (AMD EPYC).", "r²SCAN+rVV10 relaxation of a slab in our DFT code, 3 runs (90 to 186 atoms): 103 to 972 s each on 16 vCPUs (AMD EPYC, Intel Xeon).", "r²SCAN+rVV10 single point of a slab in our DFT code, 3 runs (90 to 186 atoms): 18 to 192 s each on 16 vCPUs (AMD EPYC)."]}